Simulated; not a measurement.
{"formula": "TiNb10", "space_group": "C2/m", "property": "orbital make-up of the electronic states", "method": {"name": "r²SCAN, with Löwdin's projections of the states", "program": "our DFT code", "known_error": "In our tests on 61 crystals, our DFT code and VASP agreed within 0.05 eV on a centre and 1 point on a share nine times in ten, but another choice of orbitals often changes a share by 10 to 60% of itself, and typically moves a centre by 0.1 eV, or by 0.3 for an early metal's d and 0.7 for a metal's p."}, "notes": ["Our DFT code projects the states on free atoms' orbitals, made orthogonal by Löwdin's method, and our own script averages over energy, so counts and shares are approximate.", "A shell's centre is the mean energy of the middle 80% of its filled states, over all its element's atoms, and its marks are the means around their 10% and 90% points. Its count includes its share of the bonds, so a formally empty shell has one too.", "Energies are from the Fermi level, and states are counted down to −17 eV. A shell may have gaps between its marks, so its centre is a mean and needn't be a level. Weight in a distant band can pull a mark far out, and the centre too.", "Densities of states are of both spins, and are converged to about 5%, except beside narrow peaks and in dips. Those at the Fermi level are averaged over about 0.1 eV, so beside a steep edge they take in its tail.", "The rest of the states lies in shells that aren't named, such as most elements' outer s, or in no orbital, as between the atoms. Most metals' empty p shells aren't projected on, so their neighbours' counts and shares take in part of that weight."], "values": {"filled_shells": {"Ti 3d": {"electrons_per_atom": 2.7, "centre_eV": -1.23, "lower_mark_eV": -2.9, "upper_mark_eV": -0.2}, "Nb 4d": {"electrons_per_atom": 4.3, "centre_eV": -1.64, "lower_mark_eV": -3.2, "upper_mark_eV": -0.3}}, "states_at_the_fermi_level_per_eV_per_atom": 1.44, "mean_states_per_eV_per_atom_in_ranges_from_the_fermi_level": {"−1.5 to 0 eV": 1.53, "−0.3 to 0 eV": 1.71, "0 to 0.3 eV": 1.27, "0 to 1.5 eV": 0.7}, "shares_at_the_fermi_level_percent": {"Nb 4d": 75, "Ti 3d": 11, "the rest": 14}, "states_at_the_fermi_level_per_eV_per_atom_of_its_element": {"Ti 3d": 1.72, "Nb 4d": 1.19}}, "structure": {"cell": {"a": 13.696, "b": 4.682, "c": 7.126, "beta": 120.28}, "sites": [["Ti", "2a", 0, 0, 0], ["Nb", "4i", 0.093, 0, 0.4591], ["Nb", "4i", 0.1812, 0, 0.9088], ["Nb", "4i", 0.2703, 0, 0.3574], ["Nb", "4i", 0.3628, 0, 0.8165], ["Nb", "4i", 0.4565, 0, 0.2695]], "relaxed_in": "r²SCAN", "starting_structure": "a guess, made by putting other elements into another crystal's structure, and relaxing or resizing it with learned potentials"}, "ground_state": {"method": "r²SCAN", "program": "our DFT code", "energy_above_hull_meV_per_atom": 12, "magnetic_order": "none"}, "notes_on_the_results": {"notes": ["Within 1.5 eV of the Fermi level the density of states, per eV and atom and averaged over about 0.1 eV, is highest (1.95) at −1.45 eV. It stays above half of that from −1.68 to +0.38 eV, which reaches beyond those 1.5 eV. Within 1.5 eV of the Fermi level it is lowest (0.43) at +1.05 eV."]}, "run_times": {"this_property": ["Our DFT code, r²SCAN single point with density of states (11 atoms, 384 k-points, 2,475-point k-mesh for the density of states): 42 s on 16 vCPUs (AMD EPYC)."]}}